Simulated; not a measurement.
{"material": "Pnma CaTiO₃(001) on Cmce BaSiN₂(010)", "family": "junctions of semiconductors and insulators", "design": {"substrate": "BaSiN2", "film": "CaTiO3", "fit": 1}, "method": "One abrupt interface between two stoichiometric slabs in vacuum, at 0 K, with the film strained to the substrate. Indices are on the axes of each space group's standard setting. Each crystal was relaxed beforehand in r²SCAN+rVV10 in VASP. The learned potential PET-MAD ranked its faces and endings, and with D3 chose the arrangement, and but for magnetic metals and some other magnets set the film's thinning and inner displacements and each slab's far face, which DFT holds as they are. r²SCAN+rVV10 in our DFT code (PAW, 480 eV, dipole correction) relaxed up to 6 Å on each side of the interface, and the same atoms of each slab alone, for up to three pairs of endings. The values are those of the pair with the highest work of separation less the cost of its two cuts, which is the potential's less what the bare slabs gain in DFT. Band edges are those of the unstrained bulk crystals in HSE06, plus any spin–orbit shift from r²SCAN in VASP, lined up by the atoms' potentials in each slab's middle, and followed to the interface along any field there.", "check_against_measurements": {"summary": "The valence offsets were compared with published measurements on 103 pairs, whatever face was measured, and the conduction offsets on 40, many of them derived from measured gaps. They were 0.91 and 0.93 eV off (root mean square). Half of the valence offsets were within 0.38 eV, but 19 missed by over 1 eV, and the worst by 3.9 eV. Sorted afterwards, those with a face that is said to be made neutral by a partly filled plane, or with a warning of a field, did no better than predicting no change, and those with a gap of over 6 eV were about 1.2 eV off. The work and the dipole are unchecked. About a fifth of the library was added after this comparison: most of its magnets, ordered alloys and semimetals, every crystal of over 24 atoms, and those with Pr, Nd or a noble gas.", "properties": {"valence offset": {"bar": "missed, with a mean error in a change of 0.92 eV, against a bar of 0.35 and 1.76 for predicting no change", "least_change_taken_as_resolved": "0.95 eV"}, "conduction offset": {"bar": "missed, with a mean error in a change of 0.70 eV, against a bar of 0.35 and 1.42 for predicting no change", "least_change_taken_as_resolved": "0.95 eV"}}}, "known_limit": "Our DFT code often warns that a k-mesh, which is shifted off Γ, lacks the crystal's symmetry. For 107 bulk crystals with that warning, the HSE06 gaps were within 0.1 eV of VASP's. Its effect on the slabs is untested.", "warnings": ["Nothing tests how far the two crystals would react in time, or whether this interface could be grown. Other faces, endings or oxygen contents can give very different values."], "caution": "Some of these results are doubtful; see the notes after them.", "substrate": {"formula": "BaSiN2", "space_group": "Cmce", "lattice_lengths_A": [5.599, 11.371, 7.574], "face": "(010)", "cells_in_the_ending": 1, "outer_planes_before_relaxing": "Ba₂, N₄ at 0.7 Å, Si₂ at 1.3 Å, Si₂ at 2.4 Å", "on_the_relaxed_bare_face": "each element's outermost atom lies at a depth of 0.0 Å for Ba, 0.6 Å for N and 1.2 Å for Si", "hse06_gap_eV": 4.14, "r2scan_rvv10_gap_without_spin_orbit_coupling_eV": 3.4, "spin_orbit_coupling_included": true, "bare_ionisation_energy_eV": 2.33, "bare_electron_affinity_eV": -1.81}, "film": {"formula": "CaTiO3", "space_group": "Pnma", "lattice_lengths_A": [5.444, 7.62, 5.363], "face": "(001)", "cells_in_the_ending": 1, "outer_planes_before_relaxing": "O₂, O at 0.7 Å, Ca₂Ti₂ at 1.1 Å, O at 1.5 Å", "on_the_relaxed_bare_face": "each element's outermost atom lies at a depth of 0.0 Å for O, 0.7 Å for Ca and 0.9 Å for Ti", "note": "The lattice lengths are the unstrained crystal's, and the bare levels the strained film's.", "hse06_gap_eV": 3.93, "r2scan_rvv10_gap_without_spin_orbit_coupling_eV": 2.82, "spin_orbit_coupling_included": false, "bare_ionisation_energy_eV": 7.22, "bare_electron_affinity_eV": 3.29}, "fit": "1 cell of CaTiO₃(001) on 1 of BaSiN₂(010), with [100] along [100], in 42.4 Å² and 134 atoms; the film is strained by +2.9% and −0.6% in the plane and −0.8% along its normal", "values": {"valence_offset_eV": -3.31, "conduction_offset_eV": -3.52, "work_of_separation_J_per_m2": 0.56, "shortest_distance_across_A": 2.75, "interface_dipole_eV": 1.58, "alignment": "staggered (type II), with the lower conduction edge in CaTiO₃ and the higher valence edge in BaSiN₂"}, "standard_errors": {"valence_offset_eV": 0.2, "conduction_offset_eV": 0.2, "interface_dipole_eV": 0.2}, "definitions": {"valence_offset_eV": "The film's valence edge less the substrate's.", "conduction_offset_eV": "The film's conduction edge less the substrate's.", "work_of_separation_J_per_m2": "The energy to part the interface into two relaxed slabs, with the film still strained.", "shortest_distance_across_A": "The shortest distance between an atom of the substrate and one of the film.", "interface_dipole_eV": "How far joining raises the film's levels against the substrate's, from where a common vacuum level puts them.", "standard_errors": "Rough allowances for tied endings, a field in a slab, charge in r²SCAN's bands or a semimetal's gap on the k-mesh. They aren't statistical, and leave out the method's own error."}, "search": ["the learned potential PET-MAD, with D3's dispersion, relaxed 32 placings, and has a work of separation of 0.69 J/m² for this one", "BaSiN₂ ends, before relaxing and in one cell of its face, in Ba₂, N₄ at 0.7 Å, Si₂ at 1.3 Å, Si₂ at 2.4 Å", "CaTiO₃ ends, before relaxing and in one cell of its face, in O₂, O at 0.7 Å, Ca₂Ti₂ at 1.1 Å, O at 1.5 Å"], "other_endings": [], "bonding": "shortest distance across 2.75 Å (O–Ba, the film's atom first); contacts within 1.17 times their covalent radii and 0.7 Å of both atoms' shortest: O–Ba 7.1 per nm² at 2.75–3.15 Å", "structure": {"cell_A": [[5.599, 0.0, 0.0], [0.0, 7.574, 0.0], [0.0, 0.0, 56.0]], "symbols": "Ba Ba N N N N Si Si Si Si N N N N Ba Ba Ba Ba N N N N Si Si Si Si N N N N Ba Ba Ba Ba N N N N Si Si Si Si N N N N Ba Ba Ba Ba N N N N Si Si Si Si N N N N Ba Ba O O O Ca Ti Ti Ca O O O O O O Ca Ti Ti Ca O O O O O O Ca Ti Ti Ca O O O O O O Ca Ti Ti Ca O O O O O O Ca Ti Ti Ca O O O O O O Ca Ti Ti Ca O O O O O O Ca Ti Ti Ca O O O", "substrate_atoms": 64, "positions_from_the_learned_potential_A": [[2.8, 0.37, 7.51], [0.0, 3.43, 7.51], [2.8, 3.13, 8.22], [5.6, 0.67, 8.22], [1.4, 5.69, 8.31], [4.2, 5.69, 8.31], [2.8, 4.82, 8.79], [0.0, 6.56, 8.79], [2.8, 2.72, 9.95], [0.0, 1.09, 9.95], [4.2, 1.9, 10.51], [1.4, 1.9, 10.51], [2.8, 4.39, 10.52], [0.0, 6.99, 10.52], [2.8, 7.06, 11.24], [0.0, 4.32, 11.24], [0.0, 0.49, 13.19], [2.8, 3.3, 13.19], [0.0, 3.18, 13.91], [2.8, 0.61, 13.91], [4.2, 5.68, 13.96], [1.4, 5.68, 13.96], [0.0, 4.85, 14.5], [2.8, 6.51, 14.5], [5.6, 2.72, 15.62], [2.8, 1.06, 15.62], [1.4, 1.89, 16.17], [4.2, 1.89, 16.17], [0.0, 4.4, 16.22], [2.8, 6.96, 16.22], [5.6, 7.08, 16.93], [2.8, 4.28, 16.93], [2.8, 0.49, 18.88], [0.0, 3.3, 18.88], [2.8, 3.18, 19.59], [0.0, 0.61, 19.59], [1.4, 5.68, 19.64], [4.2, 5.68, 19.64], [2.8, 4.85, 20.19], [0.0, 6.51, 20.19], [2.8, 2.72, 21.31], [5.6, 1.06, 21.31], [4.2, 1.89, 21.85], [1.4, 1.89, 21.85], [2.8, 4.4, 21.9], [0.0, 6.96, 21.9], [2.8, 7.08, 22.62], [5.6, 4.28, 22.62], [0.02, 0.51, 24.59], [2.79, 3.23, 24.6], [5.56, 3.17, 25.28], [2.85, 0.57, 25.26], [4.21, 5.65, 25.24], [1.4, 5.66, 25.29], [5.59, 4.84, 25.85], [2.82, 6.46, 25.84], [5.57, 2.73, 27.02], [2.82, 1.0, 27.01], [1.39, 1.85, 27.39], [4.19, 1.87, 27.56], [5.58, 4.42, 27.58], [2.83, 6.89, 27.55], [0.09, 7.15, 28.23], [2.71, 4.15, 28.36], [4.8, 2.78, 48.49], [4.8, 6.44, 48.49], [2.78, 0.82, 48.03], [0.43, 4.61, 47.59], [3.3, 6.55, 47.59], [3.3, 2.67, 47.59], [0.39, 0.82, 47.83], [2.8, 4.61, 47.59], [1.27, 2.51, 46.5], [1.27, 6.71, 46.5], [4.04, 2.45, 45.95], [4.04, 6.76, 45.95], [5.59, 4.61, 45.33], [2.7, 0.82, 44.97], [0.24, 6.5, 44.96], [0.24, 2.71, 44.95], [3.26, 4.61, 44.86], [0.3, 0.82, 44.53], [1.77, 3.03, 43.82], [1.77, 6.18, 43.82], [4.57, 3.01, 43.38], [4.57, 6.2, 43.38], [3.06, 0.82, 42.68], [0.42, 4.61, 42.33], [2.95, 6.5, 42.27], [2.95, 2.71, 42.27], [5.48, 0.82, 42.22], [2.84, 4.61, 41.87], [1.33, 2.41, 41.16], [1.33, 6.8, 41.16], [4.13, 2.41, 40.72], [4.13, 6.8, 40.72], [0.04, 4.61, 40.02], [2.68, 0.82, 39.67], [0.15, 6.5, 39.61], [0.15, 2.71, 39.61], [3.22, 4.61, 39.56], [0.26, 0.82, 39.21], [1.78, 3.01, 38.5], [1.77, 6.2, 38.5], [4.57, 3.01, 38.06], [4.57, 6.2, 38.06], [3.06, 0.82, 37.36], [0.42, 4.61, 37.01], [2.95, 6.5, 36.95], [2.95, 2.71, 36.95], [5.48, 0.82, 36.9], [2.84, 4.61, 36.55], [1.35, 2.41, 35.83], [1.37, 6.8, 35.81], [4.16, 2.4, 35.36], [4.17, 6.81, 35.36], [0.04, 4.61, 34.65], [2.68, 0.81, 34.39], [0.09, 6.52, 34.26], [0.11, 2.72, 34.3], [3.24, 4.63, 34.3], [0.38, 0.82, 33.86], [1.93, 2.99, 33.28], [1.91, 6.21, 33.22], [4.69, 2.91, 32.67], [4.68, 6.31, 32.68], [3.16, 0.81, 31.7], [0.02, 4.6, 31.42], [2.71, 6.47, 31.64], [2.75, 2.75, 31.7], [5.56, 0.89, 31.64], [3.24, 4.62, 31.11], [1.29, 2.69, 30.7], [1.2, 6.58, 30.68]], "relaxed_positions_A": [[2.8, 0.37, 7.51], [0.0, 3.43, 7.51], [2.8, 3.13, 8.22], [5.6, 0.67, 8.22], [1.4, 5.69, 8.31], [4.2, 5.69, 8.31], [2.8, 4.82, 8.79], [0.0, 6.56, 8.79], [2.8, 2.72, 9.95], [0.0, 1.09, 9.95], [4.2, 1.9, 10.51], [1.4, 1.9, 10.51], [2.8, 4.39, 10.52], [0.0, 6.99, 10.52], [2.8, 7.06, 11.24], [0.0, 4.32, 11.24], [0.0, 0.49, 13.19], [2.8, 3.3, 13.19], [0.0, 3.18, 13.91], [2.8, 0.61, 13.91], [4.2, 5.68, 13.96], [1.4, 5.68, 13.96], [0.0, 4.85, 14.5], [2.8, 6.51, 14.5], [5.6, 2.72, 15.62], [2.8, 1.06, 15.62], [1.4, 1.89, 16.17], [4.2, 1.89, 16.17], [0.0, 4.4, 16.22], [2.8, 6.96, 16.22], [5.6, 7.08, 16.93], [2.8, 4.28, 16.93], [2.8, 0.49, 18.88], [0.0, 3.3, 18.88], [2.8, 3.18, 19.59], [0.0, 0.61, 19.59], [1.4, 5.68, 19.64], [4.2, 5.68, 19.64], [2.8, 4.85, 20.19], [0.0, 6.51, 20.19], [2.8, 2.72, 21.31], [5.6, 1.06, 21.31], [4.2, 1.89, 21.85], [1.4, 1.89, 21.85], [2.8, 4.4, 21.9], [0.0, 6.96, 21.9], [2.8, 7.08, 22.62], [5.6, 4.28, 22.62], [0.03, 0.52, 24.56], [2.79, 3.25, 24.58], [5.57, 3.19, 25.28], [2.87, 0.57, 25.26], [4.22, 5.66, 25.26], [1.41, 5.68, 25.32], [5.6, 4.85, 25.86], [2.83, 6.47, 25.85], [5.59, 2.75, 27.02], [2.84, 1.01, 27.01], [1.41, 1.87, 27.36], [4.21, 1.89, 27.53], [5.6, 4.42, 27.59], [2.85, 6.91, 27.56], [0.12, 7.15, 28.19], [2.72, 4.15, 28.32], [4.79, 2.78, 48.47], [4.79, 6.44, 48.47], [2.77, 0.82, 48.01], [0.43, 4.61, 47.57], [3.3, 6.55, 47.56], [3.3, 2.67, 47.57], [0.38, 0.82, 47.8], [2.79, 4.61, 47.57], [1.26, 2.51, 46.48], [1.26, 6.71, 46.48], [4.04, 2.46, 45.93], [4.04, 6.76, 45.93], [5.59, 4.61, 45.31], [2.69, 0.82, 44.95], [0.23, 6.5, 44.93], [0.23, 2.72, 44.93], [3.25, 4.61, 44.83], [0.29, 0.82, 44.51], [1.77, 3.03, 43.8], [1.77, 6.19, 43.8], [4.57, 3.01, 43.36], [4.57, 6.2, 43.36], [3.06, 0.82, 42.65], [0.42, 4.61, 42.31], [2.95, 6.5, 42.25], [2.95, 2.71, 42.25], [5.48, 0.82, 42.19], [2.83, 4.61, 41.85], [1.32, 2.42, 41.14], [1.32, 6.8, 41.14], [4.12, 2.41, 40.7], [4.12, 6.8, 40.7], [0.03, 4.61, 40.0], [2.68, 0.82, 39.65], [0.15, 6.5, 39.59], [0.15, 2.71, 39.59], [3.22, 4.61, 39.53], [0.26, 0.82, 39.19], [1.77, 3.01, 38.48], [1.77, 6.2, 38.48], [4.57, 3.01, 38.04], [4.57, 6.2, 38.04], [3.06, 0.82, 37.34], [0.42, 4.61, 36.99], [2.95, 6.5, 36.93], [2.95, 2.71, 36.93], [5.48, 0.82, 36.88], [2.83, 4.61, 36.53], [1.34, 2.41, 35.82], [1.36, 6.8, 35.81], [4.15, 2.4, 35.35], [4.15, 6.81, 35.35], [0.04, 4.61, 34.65], [2.67, 0.81, 34.35], [0.09, 6.51, 34.25], [0.1, 2.72, 34.28], [3.25, 4.62, 34.27], [0.36, 0.82, 33.86], [1.91, 2.99, 33.26], [1.9, 6.21, 33.21], [4.68, 2.92, 32.66], [4.67, 6.3, 32.67], [3.14, 0.81, 31.71], [-0.01, 4.59, 31.36], [2.68, 6.47, 31.62], [2.72, 2.75, 31.68], [5.53, 0.88, 31.66], [3.21, 4.63, 31.09], [1.26, 2.68, 30.69], [1.16, 6.58, 30.68]], "largest_force_eV_per_A": 0.03}, "notes_on_the_results": {"warnings": ["Alone, the slab of BaSiN₂ has states deep in its gap, as a face that isn't fully reconstructed does. Its bare levels, the dipole and the work may therefore be far from a real surface's, and so may the line-up where the crystals hardly bond.", "The slab of CaTiO₃ carries a field, by which its levels are put 0.29 eV lower at the interface than in its middle. The values are less sure for that.", "In r²SCAN's narrower gaps the two crystals' bands overlap, so charge that passes between them may make the offsets too small."]}, "run_times": ["structure search with the learned potential PET-MAD and D3 (134 atoms): 249 s on 16 vCPUs (Intel Xeon).", "r²SCAN+rVV10 potentials and edges of a bulk crystal in our DFT code, 2 runs (16 to 20 atoms): 5 to 10 s each on 16 vCPUs (AMD EPYC).", "HSE06 band edges of a bulk crystal in our DFT code (16 atoms): 11 s on 16 vCPUs (Intel Xeon).", "HSE06 band edges of a bulk crystal in our DFT code (20 atoms): 12 s on 60 vCPUs (AMD EPYC).", "r²SCAN+rVV10 relaxation of a slab in our DFT code, 3 runs (64 to 134 atoms): 34 to 400 s each on 16 vCPUs (AMD EPYC).", "r²SCAN+rVV10 single point of a slab in our DFT code, 3 runs (64 to 134 atoms): 24 to 158 s each on 16 vCPUs (AMD EPYC, Intel Xeon)."]}